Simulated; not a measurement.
{"material": "I-42m Cu₂HgSiTe₄(001) on Fd-3m Ge(100)", "family": "junctions of semiconductors and insulators", "design": {"substrate": "Ge", "film": "Cu2HgSiTe4", "fit": 1}, "method": "One abrupt interface between two stoichiometric slabs in vacuum, at 0 K, with the film strained to the substrate. Indices are on the axes of each space group's standard setting. Each crystal was relaxed beforehand in r²SCAN+rVV10 in VASP. The learned potential PET-MAD ranked its faces and endings, and with D3 chose the arrangement, and but for magnetic metals and some other magnets set the film's thinning and inner displacements and each slab's far face, which DFT holds as they are. r²SCAN+rVV10 in our DFT code (PAW, 480 eV, dipole correction) relaxed up to 6 Å on each side of the interface, and the same atoms of each slab alone, for up to three pairs of endings. The values are those of the pair with the highest work of separation less the cost of its two cuts, which is the potential's less what the bare slabs gain in DFT. Band edges are those of the unstrained bulk crystals in HSE06, plus any spin–orbit shift from r²SCAN in VASP, lined up by the atoms' potentials in each slab's middle, and followed to the interface along any field there.", "check_against_measurements": {"summary": "The valence offsets were compared with published measurements on 103 pairs, whatever face was measured, and the conduction offsets on 40, many of them derived from measured gaps. They were 0.91 and 0.93 eV off (root mean square). Half of the valence offsets were within 0.38 eV, but 19 missed by over 1 eV, and the worst by 3.9 eV. Sorted afterwards, those with a face that is said to be made neutral by a partly filled plane, or with a warning of a field, did no better than predicting no change, and those with a gap of over 6 eV were about 1.2 eV off. The work and the dipole are unchecked. About a fifth of the library was added after this comparison: most of its magnets, ordered alloys and semimetals, every crystal of over 24 atoms, and those with Pr, Nd or a noble gas.", "properties": {"valence offset": {"bar": "missed, with a mean error in a change of 0.92 eV, against a bar of 0.35 and 1.76 for predicting no change", "least_change_taken_as_resolved": "0.95 eV"}, "conduction offset": {"bar": "missed, with a mean error in a change of 0.70 eV, against a bar of 0.35 and 1.42 for predicting no change", "least_change_taken_as_resolved": "0.95 eV"}}}, "warnings": ["Spin–orbit coupling may close or invert Cu₂HgSiTe₄'s gap, which these edges don't allow for, so they may be out by a few tenths of an eV.", "Nothing tests how far the two crystals would react in time, or whether this interface could be grown. Other faces, endings or oxygen contents can give very different values."], "caution": "Some of these results are doubtful; see the notes after them.", "substrate": {"formula": "Ge", "space_group": "Fd-3m", "lattice_lengths_A": [5.658, 5.658, 5.658], "face": "(100)", "cells_in_the_ending": 1, "outer_planes_before_relaxing": "Ge, Ge at 1.4 Å, Ge at 2.8 Å", "hse06_gap_eV": 0.67, "r2scan_rvv10_gap_without_spin_orbit_coupling_eV": 0.44, "spin_orbit_coupling_included": true, "bare_ionisation_energy_eV": 4.46, "bare_electron_affinity_eV": 3.79}, "film": {"formula": "Cu2HgSiTe4", "space_group": "I-42m", "lattice_lengths_A": [6.121, 6.121, 11.793], "face": "(001)", "cells_in_the_ending": 1, "outer_planes_before_relaxing": "Cu, Te₂ at 1.4 Å, HgSi at 2.9 Å (the cut goes through a plane of Cu₂, and leaves it partly filled, with Cu)", "on_the_relaxed_bare_face": "each element's outermost atom lies at a depth of 0.0 Å for Cu, 0.0 Å for Te, 1.5 Å for Hg and 1.6 Å for Si", "note": "The lattice lengths are the unstrained crystal's, and the bare levels the strained film's.", "hse06_gap_eV": 0.69, "r2scan_rvv10_gap_without_spin_orbit_coupling_eV": 0.3, "spin_orbit_coupling_included": true, "bare_ionisation_energy_eV": 4.86, "bare_electron_affinity_eV": 4.16}, "fit": "2 cells of Cu₂HgSiTe₄(001) on 5 of Ge(100), with [110] along [01-3], in 80.0 Å² and 154 atoms; the film is strained by +3.3% and +3.3% in the plane and −4.7% along its normal", "values": {"valence_offset_eV": -0.68, "conduction_offset_eV": -0.65, "work_of_separation_J_per_m2": 0.85, "shortest_distance_across_A": 2.34, "interface_dipole_eV": -0.28, "alignment": "staggered (type II), with the lower conduction edge in Cu₂HgSiTe₄ and the higher valence edge in Ge"}, "standard_errors": {"valence_offset_eV": 0.2, "conduction_offset_eV": 0.2, "interface_dipole_eV": 0.2}, "definitions": {"valence_offset_eV": "The film's valence edge less the substrate's.", "conduction_offset_eV": "The film's conduction edge less the substrate's.", "work_of_separation_J_per_m2": "The energy to part the interface into two relaxed slabs, with the film still strained.", "shortest_distance_across_A": "The shortest distance between an atom of the substrate and one of the film.", "interface_dipole_eV": "How far joining raises the film's levels against the substrate's, from where a common vacuum level puts them.", "standard_errors": "Rough allowances for tied endings, a field in a slab, charge in r²SCAN's bands or a semimetal's gap on the k-mesh. They aren't statistical, and leave out the method's own error."}, "search": ["the learned potential PET-MAD, with D3's dispersion, relaxed 32 placings, and has a work of separation of 0.86 J/m² for this one", "Ge ends, before relaxing and in one cell of its face, in Ge, Ge at 1.4 Å, Ge at 2.8 Å", "Cu₂HgSiTe₄ ends, before relaxing and in one cell of its face, in Cu, Te₂ at 1.4 Å, HgSi at 2.9 Å (the cut goes through a plane of Cu₂, and leaves it partly filled, with Cu)", "the far face of Ge, away from the interface, is capped with hydrogen, which the count of atoms includes"], "other_endings": [], "bonding": "shortest distance across 2.34 Å (Cu–Ge, the film's atom first); contacts within 1.17 times their covalent radii and 0.7 Å of both atoms' shortest: Cu–Ge 3.7 per nm² at 2.34–2.41 Å, Te–Ge 2.5 per nm² at 2.79–2.87 Å", "structure": {"cell_A": [[4.001, 8.002, 0.0], [-8.002, 4.001, 0.0], [0.0, 0.0, 57.6]], "symbols": "Ge Ge Ge Ge Ge Ge Ge Ge Ge Ge Ge Ge Ge Ge Ge Ge H H Ge Ge Ge Ge Ge Ge Ge Ge Ge Ge Ge Ge Ge Ge Ge Ge H H Ge Ge Ge Ge Ge Ge Ge Ge Ge Ge Ge Ge Ge Ge Ge Ge H H Ge Ge Ge Ge Ge Ge Ge Ge Ge Ge Ge Ge Ge Ge Ge Ge H H Ge Ge Ge Ge Ge Ge Ge Ge Ge Ge Ge Ge Ge Ge Ge Ge H H Cu Te Te Hg Si Te Te Cu Cu Te Te Hg Si Te Te Cu Cu Te Te Hg Si Te Te Cu Cu Te Te Hg Si Te Te Cu Cu Te Te Hg Si Te Te Cu Cu Te Te Hg Si Te Te Cu Cu Te Te Hg Si Te Te Cu Cu Te Te Hg Si Te Te Cu", "substrate_atoms": 90, "positions_from_the_learned_potential_A": [[-4.0, 6.01, 7.51], [-4.0, 4.01, 8.89], [-2.0, 4.01, 10.3], [-2.0, 6.01, 11.72], [-4.0, 6.0, 13.13], [-4.0, 8.0, 14.55], [-2.0, 8.0, 15.96], [-2.0, 6.0, 17.38], [-4.0, 6.0, 18.79], [-4.0, 4.0, 20.21], [-2.0, 4.0, 21.62], [-2.0, 6.0, 23.03], [-4.01, 6.09, 24.47], [-4.0, 4.11, 25.87], [-1.98, 4.09, 27.28], [-1.39, 6.01, 28.75], [-2.81, 6.02, 6.56], [-5.19, 6.01, 6.57], [-4.0, 10.01, 7.51], [-4.0, 8.01, 8.89], [-2.0, 8.01, 10.3], [-2.0, 10.01, 11.72], [-4.0, 10.0, 13.13], [-4.0, 12.0, 14.55], [-6.0, 4.0, 15.96], [-2.0, 10.0, 17.38], [-4.0, 10.0, 18.79], [-4.0, 8.0, 20.21], [-2.0, 8.0, 21.62], [-2.0, 10.0, 23.03], [-4.01, 9.95, 24.5], [-4.02, 8.01, 26.05], [-1.85, 7.92, 27.25], [-1.05, 9.91, 28.51], [-2.81, 10.02, 6.56], [2.81, 6.01, 6.57], [0.01, 2.01, 7.51], [0.0, 0.01, 8.89], [-6.0, 4.01, 10.3], [-6.0, 6.01, 11.72], [-0.0, 2.0, 13.13], [-0.0, 4.0, 14.55], [-6.0, 8.0, 15.96], [-6.0, 6.0, 17.38], [0.0, 2.0, 18.79], [0.0, 0.0, 20.21], [-6.0, 4.0, 21.62], [-6.0, 6.0, 23.03], [0.01, 1.92, 24.48], [-3.96, 11.92, 25.95], [-5.93, 3.99, 27.4], [-6.64, 5.84, 28.88], [-6.81, 6.02, 6.56], [-1.19, 2.01, 6.57], [0.01, 6.01, 7.51], [0.0, 4.01, 8.89], [-6.0, 8.01, 10.3], [2.0, 6.01, 11.72], [-0.0, 6.0, 13.13], [-0.0, 8.0, 14.55], [2.0, 8.0, 15.96], [2.0, 6.0, 17.38], [0.0, 6.0, 18.79], [-0.0, 4.0, 20.21], [-6.0, 8.0, 21.62], [2.0, 6.0, 23.03], [0.0, 5.92, 24.41], [0.04, 3.93, 25.89], [1.93, 3.92, 27.52], [1.16, 6.11, 28.54], [1.19, 6.02, 6.56], [-1.19, 6.01, 6.57], [-4.0, 2.01, 7.51], [0.0, 8.01, 8.89], [2.0, 8.01, 10.3], [-2.0, 2.0, 11.72], [-0.0, 10.0, 13.13], [-4.0, 4.0, 14.55], [-2.0, 4.0, 15.96], [-2.0, 2.0, 17.38], [-4.0, 2.0, 18.79], [-0.0, 8.0, 20.21], [2.0, 8.0, 21.62], [-2.0, 2.0, 23.03], [-4.0, 2.09, 24.42], [-0.03, 8.0, 25.64], [1.88, 8.03, 27.13], [-2.48, 2.03, 28.52], [-2.81, 2.02, 6.56], [-1.19, 10.01, 6.57], [0.91, 5.64, 51.01], [-2.81, 2.81, 51.03], [-1.37, 6.49, 51.04], [-0.08, 8.64, 49.59], [-4.08, 10.65, 49.42], [-2.23, 9.74, 47.92], [2.07, 7.57, 47.91], [-3.08, 7.65, 46.65], [-5.08, 3.65, 46.65], [-1.0, 6.83, 45.38], [-3.17, 2.47, 45.38], [-4.09, 10.65, 43.84], [-0.09, 8.65, 43.84], [1.74, 7.74, 42.29], [-1.91, 9.57, 42.3], [0.92, 5.65, 41.03], [-1.08, 1.65, 41.03], [-3.0, 2.83, 39.76], [-1.17, 6.47, 39.76], [-0.09, 8.65, 38.22], [-4.09, 10.65, 38.22], [-2.27, 9.74, 36.67], [2.1, 7.57, 36.68], [-3.08, 7.65, 35.41], [-5.08, 3.65, 35.41], [-0.94, 6.93, 34.13], [-3.16, 2.55, 34.06], [-4.13, 10.6, 32.72], [0.04, 8.66, 32.54], [1.89, 7.67, 30.97], [-1.98, 9.29, 31.03], [-0.76, 1.71, 30.07], [-5.09, 3.64, 51.01], [-4.81, 8.81, 51.03], [-7.37, 4.49, 51.04], [-6.08, 6.64, 49.59], [-2.08, 4.65, 49.42], [-0.23, 3.74, 47.92], [-3.93, 5.57, 47.91], [-1.08, 1.65, 46.65], [0.92, 5.65, 46.65], [-7.0, 4.83, 45.38], [-5.17, 8.47, 45.38], [-2.09, 4.65, 43.84], [-6.09, 6.65, 43.84], [-4.27, 5.74, 42.29], [0.1, 3.57, 42.3], [-5.08, 3.65, 41.03], [-3.08, 7.65, 41.03], [-5.0, 8.83, 39.76], [-7.17, 4.47, 39.76], [-6.09, 6.65, 38.22], [-2.09, 4.65, 38.22], [-0.26, 3.74, 36.67], [-3.91, 5.57, 36.68], [-1.08, 1.65, 35.41], [0.92, 5.65, 35.41], [-7.02, 4.8, 34.15], [-5.18, 8.39, 34.15], [-2.27, 4.84, 32.55], [-6.26, 6.66, 32.59], [-4.73, 5.57, 30.86], [0.05, 3.86, 31.22], [-2.56, 6.83, 30.6]], "relaxed_positions_A": [[-4.0, 6.01, 7.51], [-4.0, 4.01, 8.89], [-2.0, 4.01, 10.3], [-2.0, 6.01, 11.72], [-4.0, 6.0, 13.13], [-4.0, 8.0, 14.55], [-2.0, 8.0, 15.96], [-2.0, 6.0, 17.38], [-4.0, 6.0, 18.79], [-4.0, 4.0, 20.21], [-2.0, 4.0, 21.62], [-2.0, 6.0, 23.03], [-4.02, 6.1, 24.46], [-4.0, 4.11, 25.83], [-2.0, 4.12, 27.22], [-1.41, 6.0, 28.73], [-2.81, 6.02, 6.56], [-5.19, 6.01, 6.57], [-4.0, 10.01, 7.51], [-4.0, 8.01, 8.89], [-2.0, 8.01, 10.3], [-2.0, 10.01, 11.72], [-4.0, 10.0, 13.13], [-4.0, 12.0, 14.55], [-6.0, 4.0, 15.96], [-2.0, 10.0, 17.38], [-4.0, 10.0, 18.79], [-4.0, 8.0, 20.21], [-2.0, 8.0, 21.62], [-2.0, 10.0, 23.03], [-4.01, 9.96, 24.49], [-4.02, 8.03, 26.03], [-1.87, 7.93, 27.26], [-1.03, 9.94, 28.47], [-2.81, 10.02, 6.56], [2.81, 6.01, 6.57], [0.01, 2.01, 7.51], [0.0, 0.01, 8.89], [-6.0, 4.01, 10.3], [-6.0, 6.01, 11.72], [0.0, 2.0, 13.13], [0.0, 4.0, 14.55], [-6.0, 8.0, 15.96], [-6.0, 6.0, 17.38], [0.0, 2.0, 18.79], [0.0, 0.0, 20.21], [-6.0, 4.0, 21.62], [-6.0, 6.0, 23.03], [0.02, 1.94, 24.47], [-3.95, 11.93, 25.93], [-5.92, 4.0, 27.38], [-6.7, 5.84, 28.82], [-6.81, 6.02, 6.56], [-1.19, 2.01, 6.57], [0.01, 6.01, 7.51], [0.0, 4.01, 8.89], [-6.0, 8.01, 10.3], [2.0, 6.01, 11.72], [0.0, 6.0, 13.13], [0.0, 8.0, 14.55], [2.0, 8.0, 15.96], [2.0, 6.0, 17.38], [0.0, 6.0, 18.79], [0.0, 4.0, 20.21], [-6.0, 8.0, 21.62], [2.0, 6.0, 23.03], [0.0, 5.93, 24.41], [0.02, 3.94, 25.87], [1.93, 3.92, 27.5], [1.11, 6.12, 28.41], [1.19, 6.02, 6.56], [-1.19, 6.01, 6.57], [-4.0, 2.01, 7.51], [0.0, 8.01, 8.89], [2.0, 8.01, 10.3], [-2.0, 2.0, 11.72], [0.0, 10.0, 13.13], [-4.0, 4.0, 14.55], [-2.0, 4.0, 15.96], [-2.0, 2.0, 17.38], [-4.0, 2.0, 18.79], [0.0, 8.0, 20.21], [2.0, 8.0, 21.62], [-2.0, 2.0, 23.03], [-4.0, 2.08, 24.42], [-0.03, 7.99, 25.66], [1.91, 8.08, 27.14], [-2.46, 2.09, 28.49], [-2.81, 2.02, 6.56], [-1.19, 10.01, 6.57], [0.96, 5.61, 51.01], [-2.76, 2.78, 51.03], [-1.32, 6.45, 51.04], [-0.03, 8.61, 49.59], [-4.04, 10.62, 49.42], [-2.18, 9.71, 47.92], [2.12, 7.54, 47.92], [-3.03, 7.62, 46.65], [-5.03, 3.62, 46.65], [-0.95, 6.8, 45.38], [-3.12, 2.43, 45.39], [-4.04, 10.62, 43.84], [-0.04, 8.62, 43.84], [1.78, 7.71, 42.3], [-1.86, 9.54, 42.3], [0.97, 5.62, 41.03], [-1.03, 1.62, 41.03], [-2.95, 2.8, 39.76], [-1.12, 6.44, 39.77], [-0.04, 8.62, 38.22], [-4.04, 10.62, 38.22], [-2.22, 9.71, 36.67], [2.14, 7.54, 36.68], [-3.03, 7.62, 35.41], [-5.03, 3.62, 35.41], [-0.89, 6.9, 34.15], [-3.11, 2.5, 34.07], [-4.11, 10.58, 32.76], [0.07, 8.62, 32.51], [1.95, 7.66, 30.98], [-1.95, 9.27, 31.03], [-0.76, 1.73, 30.08], [-5.04, 3.61, 51.01], [-4.76, 8.78, 51.03], [-7.32, 4.45, 51.04], [-6.03, 6.61, 49.59], [-2.04, 4.61, 49.42], [-0.18, 3.71, 47.92], [-3.88, 5.54, 47.92], [-1.03, 1.62, 46.65], [0.97, 5.62, 46.65], [-6.95, 4.8, 45.38], [-5.12, 8.44, 45.39], [-2.04, 4.62, 43.84], [-6.04, 6.62, 43.84], [-4.22, 5.71, 42.3], [0.14, 3.54, 42.3], [-5.03, 3.62, 41.03], [-3.03, 7.62, 41.03], [-4.95, 8.8, 39.76], [-7.12, 4.43, 39.77], [-6.04, 6.62, 38.22], [-2.04, 4.62, 38.22], [-0.22, 3.71, 36.67], [-3.86, 5.54, 36.68], [-1.03, 1.62, 35.41], [0.97, 5.62, 35.41], [-6.97, 4.78, 34.16], [-5.13, 8.34, 34.17], [-2.28, 4.86, 32.57], [-6.22, 6.65, 32.56], [-4.7, 5.52, 30.84], [0.03, 3.86, 31.24], [-2.56, 6.81, 30.6]], "largest_force_eV_per_A": 0.021}, "notes_on_the_results": {"known_limit": "Our DFT code often warns that a k-mesh, which is shifted off Γ, lacks the crystal's symmetry. For 107 bulk crystals with that warning, the HSE06 gaps were within 0.1 eV of VASP's. Its effect on the slabs is untested. ", "warnings": ["Cu₂HgSiTe₄'s bare levels, and so the dipole, are those of its partly filled plane, and may be far from a real surface's. So may the line-up, where the crystals hardly bond.", "In r²SCAN's narrower gaps the two crystals' bands overlap, so charge that passes between them may make the offsets too small.", "The joined cell has rearranged, moving an atom of Cu in Cu₂HgSiTe₄ by 1.2 Å, and another search could end elsewhere.", "Alone, the slab of Ge has rearranged, moving an atom of Ge by 1.2 Å, much as in the joined cell. Its bare levels are that slab's, and the work is measured against it."]}, "run_times": ["structure search with the learned potential PET-MAD and D3 (154 atoms): 311 s on 16 vCPUs (AMD EPYC).", "r²SCAN+rVV10 potentials and edges of a bulk crystal in our DFT code, 2 runs (2 to 8 atoms): 3 to 10 s each on 16 vCPUs (AMD EPYC).", "HSE06 band edges of a bulk crystal in our DFT code, 2 runs (2 to 8 atoms): 4 to 24 s each on 16 vCPUs (AMD EPYC).", "r²SCAN+rVV10 relaxation of a slab in our DFT code, 3 runs (64 to 154 atoms): 89 to 608 s each on 16 vCPUs (AMD EPYC).", "r²SCAN+rVV10 single point of a slab in our DFT code (154 atoms): 274 s on 60 vCPUs (Intel Xeon).", "r²SCAN+rVV10 single point of a slab in our DFT code, 2 runs (64 to 90 atoms): 102 to 148 s each on 16 vCPUs (AMD EPYC, Intel Xeon)."]}